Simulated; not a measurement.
{"material": "Pm-3m YbHg(111) on P-3m1 BaMg₂P₂(0001)", "family": "metals on semiconductors and insulators", "design": {"substrate": "BaMg2P2", "film": "YbHg", "fit": 1}, "method": "One abrupt interface between two stoichiometric slabs in vacuum, at 0 K, with the film strained to the substrate. Indices are on the axes of each space group's standard setting. Each crystal was relaxed beforehand in r²SCAN+rVV10 in VASP. The learned potential PET-MAD ranked its faces and endings, and with D3 chose the arrangement, and but for magnetic metals and some other magnets set the film's thinning and inner displacements and each slab's far face, which DFT holds as they are. r²SCAN+rVV10 in our DFT code (PAW, 480 eV, dipole correction) relaxed up to 6 Å on each side of the interface, and the same atoms of each slab alone, for up to three pairs of endings. The values are those of the pair with the highest work of separation less the cost of its two cuts, which is the potential's less what the bare slabs gain in DFT. Band edges are those of the unstrained bulk crystals in HSE06, plus any spin–orbit shift from r²SCAN in VASP, lined up by the atoms' potentials in each slab's middle, and followed to the interface along any field there.", "check_against_measurements": {"summary": "The barriers were compared with published measurements on 249 pairs, whatever face was measured and with a pair's two barriers related by its measured gap, and were 0.45 eV off for electrons and 0.53 for holes (root mean square), with the largest misses on wide gaps. Their differences between two substrates under one metal beat predicting none, though for electrons only narrowly without the gaps of over 5 eV, but those between two metals on one substrate didn't: they were 0.44 eV off against 0.38, though 70% of those measured at 0.2 eV or more had the right sign. The works were compared with those of 62 pairs, mostly from liquid drops on ceramics or glass and then raised by 28% (the median by which the solid metals' calculated surface energies exceed their liquids' measured surface tensions), and were 0.76 J/m² too high on average, most of all on nitrides, SiC and diamond, and their differences were worse than predicting none (1.04 against 0.54 J/m²). The dipole is unchecked. Where two metals' barriers were calculated to differ by 0.65 eV or more, the measured difference was typically a third of that, so a ranking of metals is the calculation's, and may not hold in real contacts. The 25 electron barriers that were calculated at 0.6 eV or less, with 1.5 eV or more for holes, were 0.5 eV too low on average. About a fifth of the library was added after this comparison: most of its magnets, ordered alloys and semimetals, every crystal of over 24 atoms, and those with Pr, Nd or a noble gas. Eleven electron barriers with those metals, seven of them Cr's, were then 0.77 eV off, or 0.43 without Cr on BN, which was 2.2 eV too low. Three more were stopped unfinished.", "properties": {"electron barrier": {"bar": "missed, with an error in a change of substrate of 0.63 eV, against a bar of 0.40 and 1.31 for predicting no change", "least_change_taken_as_resolved": "0.65 eV"}, "hole barrier": {"bar": "missed, with an error in a change of substrate of 0.80 eV, against a bar of 0.40 and 1.71 for predicting no change", "least_change_taken_as_resolved": "0.8 eV"}}, "failed": {"a barrier's change between two metals on one substrate": "an error of 0.44 eV, against a bar of 0.40 and 0.38 for predicting no change", "work of separation": "an error in a change of 1.04 J/m², against a bar of 0.45 and 0.54 for predicting no change"}}, "warnings": ["Nothing tests how far the two crystals would react in time, or whether this interface could be grown. Other faces, endings or oxygen contents can give very different values."], "caution": "Some of these results are doubtful; see the notes after them.", "substrate": {"formula": "BaMg2P2", "space_group": "P-3m1", "lattice_lengths_A": [4.35, 4.35, 7.578], "face": "(0001)", "cells_in_the_ending": 1, "outer_planes_before_relaxing": "Mg, P at 0.8 Å, Ba at 2.9 Å", "on_the_relaxed_bare_face": "each element's outermost atom lies at a depth of 0.0 Å for Mg, 0.6 Å for P and 2.7 Å for Ba", "hse06_gap_eV": 1.76, "r2scan_rvv10_gap_without_spin_orbit_coupling_eV": 1.44, "spin_orbit_coupling_included": true, "bare_ionisation_energy_eV": 4.39, "bare_electron_affinity_eV": 2.63}, "film": {"formula": "YbHg", "space_group": "Pm-3m", "lattice_lengths_A": [3.637, 3.637, 3.637], "face": "(111)", "cells_in_the_ending": 1, "outer_planes_before_relaxing": "Hg, Yb at 1.0 Å, Hg at 2.1 Å", "on_the_relaxed_bare_face": "each element's outermost atom lies at a depth of 0.0 Å for Hg and 0.9 Å for Yb", "note": "The lattice lengths are the unstrained crystal's, and the bare levels the strained film's.", "bare_work_function_eV": 3.8}, "fit": "3 cells of YbHg(111) on 4 of BaMg₂P₂(0001), with [11-2] along [11-20], in 65.6 Å² and 96 atoms; the film is strained by −2.4% and −2.4% in the plane and +1.8% along its normal", "values": {"electron_barrier_eV": 0.3, "hole_barrier_eV": 1.46, "work_of_separation_J_per_m2": 1.01, "shortest_distance_across_A": 2.73, "interface_dipole_eV": 0.87}, "standard_errors": {"work_of_separation_J_per_m2": 0.01, "electron_barrier_eV": 0.07, "hole_barrier_eV": 0.07, "interface_dipole_eV": 0.65, "shortest_distance_across_A": 0.05}, "definitions": {"electron_barrier_eV": "The substrate's conduction edge less the Fermi level.", "hole_barrier_eV": "The Fermi level less the substrate's valence edge.", "work_of_separation_J_per_m2": "The energy to part the interface into two relaxed slabs, with the film still strained.", "shortest_distance_across_A": "The shortest distance between an atom of the substrate and one of the film.", "interface_dipole_eV": "How far joining raises the film's levels against the substrate's, from where a common vacuum level puts them.", "standard_errors": "Rough allowances for tied endings, a field in a slab, charge in r²SCAN's bands or a semimetal's gap on the k-mesh. They aren't statistical, and leave out the method's own error."}, "search": ["the learned potential PET-MAD, with D3's dispersion, relaxed 32 placings of 2 pairs of endings, and has a work of separation of 0.99 J/m² for this one", "BaMg₂P₂ ends, before relaxing and in one cell of its face, in Mg, P at 0.8 Å, Ba at 2.9 Å", "YbHg ends, before relaxing and in one cell of its face, in Hg, Yb at 1.0 Å, Hg at 2.1 Å", "the potential has no spin, and was given Ca in place of Yb"], "other_endings": ["in the same DFT with YbHg ending in Yb, Hg at 1.0 Å, Yb at 2.1 Å, which ranks 0.01 J/m² behind: electron barrier 0.44 eV, hole barrier 1.32 eV, dipole −0.43 eV and work of separation 0.99 J/m², with a bare work function of 2.64 eV for YbHg and Yb–P nearest across (its joined cell's furthest atom, of Hg, moved 1.17 Å)", "another pair of endings ties with the first, in this ranking or in the potential's alone, so its values could have come first"], "bonding": "shortest distance across 2.73 Å (Hg–Mg, the film's atom first); contacts within 1.17 times their covalent radii and 0.7 Å of both atoms' shortest: Hg–Mg 7.6 per nm² at 2.73–3.17 Å, Yb–P 1.5 per nm² at 3.02 Å, Yb–Mg 6.1 per nm² at 3.36–3.43 Å", "structure": {"cell_A": [[8.7, 0.0, 0.0], [-4.35, 7.534, 0.0], [0.0, 0.0, 48.0]], "symbols": "Mg P Ba P Mg Mg P Ba P Mg Mg P Ba P Mg Mg P Ba P Mg Mg P Ba P Mg Mg P Ba P Mg Mg P Ba P Mg Mg P Ba P Mg Mg P Ba P Mg Mg P Ba P Mg Mg P Ba P Mg Mg P Ba P Mg Yb Hg Yb Hg Yb Hg Yb Hg Yb Hg Yb Hg Yb Hg Yb Hg Yb Hg Yb Hg Yb Hg Yb Hg Yb Hg Yb Hg Yb Hg Yb Hg Yb Hg Yb Hg", "substrate_atoms": 60, "positions_from_the_learned_potential_A": [[2.17, 1.26, 6.52], [-0.0, 2.51, 7.07], [0.0, 0.0, 9.25], [2.17, 1.26, 11.34], [-0.0, 2.51, 12.09], [2.17, 1.26, 13.95], [-0.0, 2.51, 14.71], [0.0, 0.0, 16.81], [2.17, 1.26, 18.91], [-0.0, 2.51, 19.67], [2.17, 1.26, 21.53], [-0.0, 2.51, 22.29], [0.01, 0.01, 24.32], [2.09, 1.26, 26.42], [-0.02, 2.71, 27.27], [-0.01, 5.02, 6.52], [-2.18, 6.28, 7.07], [-2.17, 3.77, 9.25], [-0.0, 5.02, 11.34], [-2.17, 6.28, 12.09], [-0.0, 5.02, 13.95], [-2.17, 6.28, 14.71], [6.52, 3.77, 16.81], [-0.0, 5.02, 18.91], [-2.17, 6.28, 19.67], [-0.0, 5.02, 21.53], [-2.17, 6.28, 22.29], [6.51, 3.76, 24.39], [0.02, 5.11, 26.39], [-2.21, 6.3, 27.26], [6.52, 1.26, 6.52], [4.35, 2.51, 7.07], [4.35, 0.0, 9.25], [6.52, 1.26, 11.34], [4.35, 2.51, 12.09], [6.52, 1.26, 13.95], [4.35, 2.51, 14.71], [4.35, 0.0, 16.81], [6.52, 1.26, 18.91], [4.35, 2.51, 19.67], [6.52, 1.26, 21.53], [4.35, 2.51, 22.29], [4.34, 0.01, 24.31], [6.62, 1.26, 26.58], [4.32, 2.1, 27.31], [4.34, 5.02, 6.52], [2.17, 6.28, 7.07], [2.18, 3.77, 9.25], [4.35, 5.02, 11.34], [2.17, 6.28, 12.09], [4.35, 5.02, 13.95], [2.17, 6.28, 14.71], [2.17, 3.77, 16.81], [4.35, 5.02, 18.91], [2.17, 6.28, 19.67], [4.35, 5.02, 21.53], [2.17, 6.28, 22.29], [2.19, 3.75, 24.35], [4.34, 4.83, 26.73], [2.27, 6.29, 26.99], [3.95, 6.19, 41.48], [6.85, 1.17, 40.2], [5.4, 3.68, 39.1], [3.95, 6.19, 38.1], [6.85, 1.16, 36.88], [5.4, 3.68, 35.73], [3.95, 6.19, 34.66], [6.91, 1.06, 33.43], [5.46, 3.47, 32.28], [3.83, 6.19, 31.63], [6.98, 0.87, 29.63], [5.81, 3.75, 29.07], [3.95, 1.17, 41.48], [2.5, 3.68, 40.2], [1.05, 6.19, 39.1], [3.95, 1.17, 38.1], [2.5, 3.68, 36.88], [1.05, 6.19, 35.73], [3.95, 1.17, 34.66], [2.56, 3.77, 33.56], [0.88, 6.16, 32.26], [4.0, 1.29, 30.63], [2.77, 4.12, 29.51], [0.48, 6.18, 29.07], [-0.4, 3.68, 41.48], [-1.85, 6.19, 40.2], [1.05, 1.17, 39.1], [-0.4, 3.68, 38.1], [-1.85, 6.19, 36.88], [1.05, 1.17, 35.73], [-0.4, 3.68, 34.66], [-1.93, 6.2, 33.67], [1.13, 1.41, 32.26], [-0.25, 3.61, 30.57], [-2.07, 6.19, 30.63], [1.41, 1.15, 29.16]], "relaxed_positions_A": [[2.17, 1.26, 6.52], [-0.0, 2.51, 7.07], [0.0, 0.0, 9.25], [2.17, 1.26, 11.34], [0.0, 2.51, 12.09], [2.17, 1.26, 13.95], [0.0, 2.51, 14.71], [0.0, 0.0, 16.81], [2.17, 1.26, 18.91], [0.0, 2.51, 19.67], [2.17, 1.26, 21.53], [0.0, 2.51, 22.29], [0.01, -0.01, 24.38], [2.09, 1.24, 26.47], [-0.04, 2.72, 27.29], [-0.01, 5.02, 6.52], [-2.18, 6.28, 7.07], [-2.17, 3.77, 9.25], [0.0, 5.02, 11.34], [-2.17, 6.28, 12.09], [0.0, 5.02, 13.95], [-2.17, 6.28, 14.71], [6.52, 3.77, 16.81], [0.0, 5.02, 18.91], [-2.17, 6.28, 19.67], [0.0, 5.02, 21.53], [-2.17, 6.28, 22.29], [6.53, 3.75, 24.42], [0.06, 5.13, 26.45], [-2.2, 6.25, 27.28], [6.52, 1.26, 6.52], [4.35, 2.51, 7.07], [4.35, 0.0, 9.25], [6.52, 1.26, 11.34], [4.35, 2.51, 12.09], [6.52, 1.26, 13.95], [4.35, 2.51, 14.71], [4.35, 0.0, 16.81], [6.52, 1.26, 18.91], [4.35, 2.51, 19.67], [6.52, 1.26, 21.53], [4.35, 2.51, 22.29], [4.36, 0.01, 24.37], [6.62, 1.24, 26.65], [4.32, 2.17, 27.34], [4.34, 5.02, 6.52], [2.17, 6.28, 7.07], [2.18, 3.77, 9.25], [4.35, 5.02, 11.34], [2.17, 6.28, 12.09], [4.35, 5.02, 13.95], [2.17, 6.28, 14.71], [2.17, 3.77, 16.81], [4.35, 5.02, 18.91], [2.17, 6.28, 19.67], [4.35, 5.02, 21.53], [2.17, 6.28, 22.29], [2.19, 3.74, 24.4], [4.38, 4.81, 26.61], [2.36, 6.27, 27.12], [3.93, 6.23, 41.22], [6.83, 1.21, 39.94], [5.38, 3.72, 38.84], [3.94, 6.23, 37.83], [6.84, 1.21, 36.62], [5.38, 3.72, 35.47], [3.93, 6.23, 34.4], [6.86, 1.16, 33.29], [5.41, 3.6, 32.21], [3.84, 6.25, 31.29], [6.86, 1.03, 29.65], [5.63, 3.93, 29.15], [3.93, 1.21, 41.22], [2.48, 3.72, 39.94], [1.03, 6.23, 38.84], [3.94, 1.21, 37.83], [2.49, 3.72, 36.62], [1.03, 6.23, 35.47], [3.93, 1.21, 34.4], [2.5, 3.76, 33.33], [0.95, 6.25, 32.2], [3.98, 1.32, 30.71], [2.61, 3.95, 29.71], [0.55, 6.13, 29.16], [-0.42, 3.72, 41.22], [-1.87, 6.23, 39.94], [1.03, 1.21, 38.84], [-0.41, 3.72, 37.83], [-1.86, 6.23, 36.62], [1.03, 1.21, 35.47], [-0.42, 3.72, 34.4], [-1.89, 6.23, 33.56], [1.06, 1.32, 32.21], [-0.37, 3.62, 30.74], [-1.99, 6.26, 30.63], [1.33, 1.12, 29.18]], "largest_force_eV_per_A": 0.043}, "notes_on_the_results": {"known_limit": "Against measurements of liquid metals on crystals with a gap, this method's works of separation did worse than predicting no change. They are those of ideal, clean faces, and can be many times the measured ones, above all on diamond, SiC and nitrides. "}, "run_times": ["structure search with the learned potential PET-MAD and D3 (96 atoms): 143 s on 16 vCPUs (AMD EPYC).", "r²SCAN+rVV10 potentials and edges of a bulk crystal in our DFT code (5 atoms): 4 s on 16 vCPUs (AMD EPYC).", "HSE06 band edges of a bulk crystal in our DFT code (5 atoms): 8 s on 16 vCPUs (AMD EPYC).", "r²SCAN+rVV10 relaxation of a slab in our DFT code, 4 runs (36 to 96 atoms): 360 to 3,063 s each on 16 vCPUs (Intel Xeon).", "r²SCAN+rVV10 single point of a slab in our DFT code, 4 runs (36 to 96 atoms): 293 to 3,190 s each on 16 vCPUs (Intel Xeon).", "r²SCAN+rVV10 relaxation of a slab in our DFT code (60 atoms): 49 s on 16 vCPUs (Intel Xeon).", "r²SCAN+rVV10 single point of a slab in our DFT code (60 atoms): 76 s on 16 vCPUs (Intel Xeon)."]}